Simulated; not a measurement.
{"material": "Fm-3m Mg₂Sn(111) on R-3m RbNdS₂(0001)", "family": "junctions of semiconductors and insulators", "design": {"substrate": "RbNdS2", "film": "Mg2Sn", "fit": 1}, "method": "One abrupt interface between two stoichiometric slabs in vacuum, at 0 K, with the film strained to the substrate. Indices are on the axes of each space group's standard setting. Each crystal was relaxed beforehand in r²SCAN+rVV10 in VASP. The learned potential PET-MAD ranked its faces and endings, and with D3 chose the arrangement, and but for magnetic metals and some other magnets set the film's thinning and inner displacements and each slab's far face, which DFT holds as they are. r²SCAN+rVV10 in our DFT code (PAW, 480 eV, dipole correction) relaxed up to 6 Å on each side of the interface, and the same atoms of each slab alone, for up to three pairs of endings. The values are those of the pair with the highest work of separation less the cost of its two cuts, which is the potential's less what the bare slabs gain in DFT. Band edges are those of the unstrained bulk crystals in HSE06, plus any spin–orbit shift from r²SCAN in VASP, lined up by the atoms' potentials in each slab's middle, and followed to the interface along any field there.", "check_against_measurements": {"summary": "The valence offsets were compared with published measurements on 103 pairs, whatever face was measured, and the conduction offsets on 40, many of them derived from measured gaps. They were 0.91 and 0.93 eV off (root mean square). Half of the valence offsets were within 0.38 eV, but 19 missed by over 1 eV, and the worst by 3.9 eV. Sorted afterwards, those with a face that is said to be made neutral by a partly filled plane, or with a warning of a field, did no better than predicting no change, and those with a gap of over 6 eV were about 1.2 eV off. The work and the dipole are unchecked. About a fifth of the library was added after this comparison: most of its magnets, ordered alloys and semimetals, every crystal of over 24 atoms, and those with Pr, Nd or a noble gas.", "properties": {"valence offset": {"bar": "missed, with a mean error in a change of 0.92 eV, against a bar of 0.35 and 1.76 for predicting no change", "least_change_taken_as_resolved": "0.95 eV"}, "conduction offset": {"bar": "missed, with a mean error in a change of 0.70 eV, against a bar of 0.35 and 1.42 for predicting no change", "least_change_taken_as_resolved": "0.95 eV"}}}, "known_limit": "Our DFT code often warns that a k-mesh, which is shifted off Γ, lacks the crystal's symmetry. For 107 bulk crystals with that warning, the HSE06 gaps were within 0.1 eV of VASP's. Its effect on the slabs is untested.", "warnings": ["The 4f electrons of Nd are held in the core, as for a trivalent atom, by pslibrary's PAW files with an added f projector that was set by agreement with VASP.", "In real RbNdS₂, 4f levels can lie inside this gap, which may then be narrower, and neither code has them.", "Nothing tests how far the two crystals would react in time, or whether this interface could be grown. Other faces, endings or oxygen contents can give very different values."], "caution": "Some of these results are doubtful; see the notes after them.", "substrate": {"formula": "RbNdS2", "space_group": "R-3m", "lattice_lengths_A": [4.196, 4.196, 22.913], "face": "(0001)", "cells_in_the_ending": 2, "outer_planes_before_relaxing": "Rb, S₂ at 2.3 Å", "on_the_relaxed_bare_face": "each element's outermost atom lies at a depth of 0.0 Å for Rb, 1.9 Å for S and 3.5 Å for Nd", "hse06_gap_eV": 3.08, "r2scan_rvv10_gap_without_spin_orbit_coupling_eV": 2.53, "spin_orbit_coupling_included": true, "bare_ionisation_energy_eV": 2.46, "bare_electron_affinity_eV": -0.61}, "film": {"formula": "Mg2Sn", "space_group": "Fm-3m", "lattice_lengths_A": [6.737, 6.737, 6.737], "face": "(111)", "cells_in_the_ending": 1, "outer_planes_before_relaxing": "Mg, Sn at 1.0 Å, Mg at 1.9 Å", "on_the_relaxed_bare_face": "each element's outermost atom lies at a depth of 0.0 Å for Mg and 0.6 Å for Sn", "note": "The lattice lengths are the unstrained crystal's, and the bare levels the strained film's.", "hse06_gap_eV": 0.04, "r2scan_rvv10_gap_without_spin_orbit_coupling_eV": 0.2, "spin_orbit_coupling_included": true, "bare_ionisation_energy_eV": 3.35, "bare_electron_affinity_eV": 3.31}, "fit": "3 cells of Mg₂Sn(111) on 4 of RbNdS₂(0001), with [11-2] along [1-210], in 61.0 Å² and 102 atoms; the film is strained by +1.7% and +1.7% in the plane and −0.6% along its normal", "values": {"valence_offset_eV": 0.15, "conduction_offset_eV": -2.89, "work_of_separation_J_per_m2": 0.17, "shortest_distance_across_A": 3.74, "interface_dipole_eV": 1.04, "alignment": "between types I and II, as the two valence edges are nearly level"}, "standard_errors": {"valence_offset_eV": 0.2, "conduction_offset_eV": 0.2, "interface_dipole_eV": 0.2}, "definitions": {"valence_offset_eV": "The film's valence edge less the substrate's.", "conduction_offset_eV": "The film's conduction edge less the substrate's.", "work_of_separation_J_per_m2": "The energy to part the interface into two relaxed slabs, with the film still strained.", "shortest_distance_across_A": "The shortest distance between an atom of the substrate and one of the film.", "interface_dipole_eV": "How far joining raises the film's levels against the substrate's, from where a common vacuum level puts them.", "standard_errors": "Rough allowances for tied endings, a field in a slab, charge in r²SCAN's bands or a semimetal's gap on the k-mesh. They aren't statistical, and leave out the method's own error."}, "search": ["the learned potential PET-MAD, with D3's dispersion, relaxed 32 placings, and has a work of separation of 0.24 J/m² for this one", "RbNdS₂(0001) is made neutral by a partly filled outer plane, and ends, before relaxing and in 2 cells of its face, in Rb, S₂ at 2.3 Å", "Mg₂Sn ends, before relaxing and in one cell of its face, in Mg, Sn at 1.0 Å, Mg at 1.9 Å", "the potential has no spin, and was given La in place of Nd"], "other_endings": [], "bonding": "shortest distance across 3.74 Å (Mg–Rb, the film's atom first); contacts within 1.17 times their covalent radii and 0.7 Å of both atoms' shortest: Mg–Rb 4.9 per nm² at 3.74–4.09 Å, Sn–Rb 3.3 per nm² at 3.79–4.14 Å", "structure": {"cell_A": [[-8.392, 0.0, 0.0], [4.196, -7.267, 0.0], [0.0, 0.0, 60.48]], "symbols": "Rb S S Nd Nd S S Rb Rb S S Nd Nd S S Rb Rb S S Nd Nd S S Rb Rb S S Nd Nd S S Rb Rb S S Nd Nd S S Rb Rb S S Nd Nd S S Rb Mg Sn Mg Mg Sn Mg Mg Sn Mg Mg Sn Mg Mg Sn Mg Mg Sn Mg Mg Sn Mg Mg Sn Mg Mg Sn Mg Mg Sn Mg Mg Sn Mg Mg Sn Mg Mg Sn Mg Mg Sn Mg Mg Sn Mg Mg Sn Mg Mg Sn Mg Mg Sn Mg", "substrate_atoms": 48, "positions_from_the_learned_potential_A": [[-2.13, -3.65, 7.24], [-4.18, -4.83, 9.28], [-2.13, -1.22, 9.23], [0.01, -2.41, 10.79], [-4.22, -2.43, 10.86], [-2.08, -3.62, 12.4], [2.07, -3.64, 12.4], [-2.1, -1.21, 14.66], [-4.2, -4.84, 14.66], [-4.2, -2.42, 16.95], [-0.0, -2.42, 16.95], [-6.29, -3.63, 18.48], [-2.1, -3.63, 18.48], [-2.1, -1.21, 20.0], [-4.2, -4.84, 20.0], [0.0, -2.42, 22.29], [-4.2, -2.42, 22.29], [-2.11, -3.64, 24.51], [-4.18, -7.25, 24.52], [-4.21, -4.85, 26.15], [-2.08, -1.2, 26.07], [-0.01, -2.44, 27.62], [-4.18, -2.39, 27.64], [-2.13, -3.59, 29.64], [-4.23, -0.02, 7.24], [-6.28, -1.2, 9.28], [-0.03, -4.86, 9.23], [2.11, -6.05, 10.79], [-2.12, -6.06, 10.86], [0.02, -7.25, 12.4], [-0.02, -0.01, 12.4], [0.0, -4.84, 14.66], [-6.29, -1.21, 14.66], [-2.1, -6.06, 16.95], [2.1, -6.06, 16.95], [-8.39, -0.0, 18.48], [-4.2, -0.0, 18.48], [0.0, -4.84, 20.0], [-6.29, -1.21, 20.0], [2.1, -6.06, 22.29], [-2.1, -6.06, 22.29], [-4.21, -0.0, 24.51], [-6.28, -3.62, 24.52], [-6.31, -1.22, 26.15], [0.01, -4.84, 26.08], [2.09, -6.06, 27.62], [-2.07, -6.05, 27.69], [0.1, -7.26, 29.74], [-5.31, -1.91, 53.24], [-2.51, -1.91, 52.63], [0.29, -6.76, 51.55], [-2.51, -1.91, 49.66], [0.28, -6.76, 48.67], [-5.31, -1.91, 47.71], [0.28, -6.75, 45.76], [-5.31, -1.91, 44.81], [-2.51, -1.91, 43.85], [-5.31, -1.91, 41.89], [-2.51, -1.91, 40.94], [0.29, -6.75, 39.98], [-2.51, -1.91, 38.03], [0.28, -6.76, 37.08], [-5.28, -1.9, 36.07], [0.27, -6.64, 34.23], [-5.32, -1.9, 33.05], [-2.51, -1.91, 33.11], [-1.11, -4.33, 53.24], [1.68, -4.34, 52.63], [0.29, -1.91, 51.55], [1.68, -4.33, 49.66], [0.28, -1.91, 48.67], [-1.11, -4.33, 47.71], [0.28, -1.91, 45.76], [-1.11, -4.33, 44.81], [1.68, -4.33, 43.85], [-1.12, -4.33, 41.89], [1.68, -4.33, 40.94], [0.29, -1.91, 39.98], [1.68, -4.33, 38.03], [0.28, -1.91, 37.08], [-1.13, -4.32, 36.08], [0.39, -1.96, 34.23], [-1.1, -4.35, 33.09], [1.69, -4.29, 32.31], [3.08, -6.76, 53.24], [-2.51, -6.76, 52.63], [-3.91, -4.33, 51.55], [-2.51, -6.76, 49.66], [-3.91, -4.33, 48.67], [3.08, -6.75, 47.71], [-3.91, -4.33, 45.76], [3.08, -6.76, 44.81], [-2.51, -6.75, 43.85], [3.08, -6.75, 41.89], [-2.51, -6.76, 40.94], [-3.91, -4.33, 39.98], [-2.51, -6.75, 38.03], [-3.91, -4.33, 37.08], [3.08, -6.78, 36.07], [-4.04, -4.39, 34.23], [3.03, -6.73, 33.05], [-2.58, -6.75, 32.61]], "relaxed_positions_A": [[-2.13, -3.65, 7.24], [-4.18, -4.83, 9.28], [-2.13, -1.22, 9.23], [0.01, -2.41, 10.79], [-4.22, -2.43, 10.86], [-2.08, -3.62, 12.4], [2.07, -3.64, 12.4], [-2.1, -1.21, 14.66], [-4.2, -4.84, 14.66], [-4.2, -2.42, 16.95], [0.0, -2.42, 16.95], [-6.29, -3.63, 18.48], [-2.1, -3.63, 18.48], [-2.1, -1.21, 20.0], [-4.2, -4.84, 20.0], [0.0, -2.42, 22.29], [-4.2, -2.42, 22.29], [-2.11, -3.64, 24.59], [-4.18, -7.25, 24.59], [-4.21, -4.85, 26.14], [-2.08, -1.19, 26.08], [-0.02, -2.42, 27.62], [-4.19, -2.4, 27.63], [-2.11, -3.61, 29.56], [-4.23, -0.02, 7.24], [-6.28, -1.2, 9.28], [-0.03, -4.86, 9.23], [2.11, -6.05, 10.79], [-2.12, -6.06, 10.86], [0.02, -7.25, 12.4], [-0.02, -0.01, 12.4], [0.0, -4.84, 14.66], [-6.29, -1.21, 14.66], [-2.1, -6.06, 16.95], [2.1, -6.06, 16.95], [-8.39, 0.0, 18.48], [-4.2, 0.0, 18.48], [0.0, -4.84, 20.0], [-6.29, -1.21, 20.0], [2.1, -6.06, 22.29], [-2.1, -6.06, 22.29], [-4.21, -0.0, 24.58], [-6.28, -3.63, 24.59], [-6.32, -1.22, 26.15], [0.02, -4.83, 26.09], [2.09, -6.05, 27.63], [-2.08, -6.06, 27.68], [0.09, -7.27, 29.63], [-5.32, -1.92, 53.25], [-2.52, -1.92, 52.65], [0.28, -6.77, 51.57], [-2.52, -1.92, 49.68], [0.28, -6.76, 48.69], [-5.32, -1.92, 47.73], [0.28, -6.76, 45.78], [-5.32, -1.92, 44.82], [-2.52, -1.92, 43.87], [-5.32, -1.92, 41.91], [-2.52, -1.92, 40.96], [0.28, -6.76, 40.0], [-2.52, -1.92, 38.05], [0.28, -6.76, 37.09], [-5.3, -1.91, 36.09], [0.27, -6.69, 34.21], [-5.31, -1.9, 33.11], [-2.5, -1.9, 32.86], [-1.12, -4.34, 53.25], [1.68, -4.35, 52.65], [0.28, -1.92, 51.57], [1.68, -4.34, 49.68], [0.28, -1.92, 48.69], [-1.12, -4.34, 47.73], [0.28, -1.92, 45.78], [-1.12, -4.34, 44.82], [1.68, -4.34, 43.87], [-1.12, -4.34, 41.91], [1.68, -4.34, 40.96], [0.28, -1.92, 40.0], [1.67, -4.34, 38.05], [0.28, -1.92, 37.09], [-1.12, -4.34, 36.1], [0.35, -1.94, 34.2], [-1.1, -4.36, 33.13], [1.71, -4.29, 32.27], [3.08, -6.77, 53.25], [-2.52, -6.77, 52.65], [-3.91, -4.34, 51.57], [-2.52, -6.77, 49.68], [-3.92, -4.34, 48.69], [3.08, -6.76, 47.73], [-3.92, -4.34, 45.78], [3.08, -6.76, 44.82], [-2.52, -6.76, 43.87], [3.07, -6.76, 41.91], [-2.52, -6.76, 40.96], [-3.92, -4.34, 40.0], [-2.52, -6.76, 38.05], [-3.92, -4.34, 37.09], [3.07, -6.76, 36.09], [-3.98, -4.38, 34.21], [3.05, -6.73, 33.12], [-2.57, -6.76, 32.46]], "largest_force_eV_per_A": 0.022}, "notes_on_the_results": {"warnings": ["RbNdS₂'s bare levels, and so the dipole, are those of its partly filled plane, and may be far from a real surface's. So may the line-up, where the crystals hardly bond.", "r²SCAN all but closes Mg₂Sn's gap, so its edges are less sure.", "In r²SCAN's narrower gaps the two crystals' bands overlap, so charge that passes between them may make the offsets too small."]}, "run_times": ["structure search with the learned potential PET-MAD and D3 (102 atoms): 125 s on 16 vCPUs (AMD EPYC).", "r²SCAN+rVV10 potentials and edges of a bulk crystal in our DFT code, 2 runs (3 to 4 atoms): 4 to 6 s each on 16 vCPUs (AMD EPYC).", "HSE06 band edges of a bulk crystal in our DFT code (4 atoms): 14 s on 16 vCPUs (AMD EPYC).", "HSE06 band edges of a bulk crystal in our DFT code (3 atoms): 6 s on 16 vCPUs (AMD EPYC).", "r²SCAN+rVV10 relaxation of a slab in our DFT code, 3 runs (48 to 102 atoms): 28 to 540 s each on 16 vCPUs (AMD EPYC, Intel Xeon).", "r²SCAN+rVV10 single point of a slab in our DFT code, 3 runs (48 to 102 atoms): 52 to 333 s each on 16 vCPUs (Intel Xeon)."]}